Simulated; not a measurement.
{"property": "binding of a point defect to a dislocation", "host": "Al", "host_structure": "fcc", "dislocation": "1/2⟨110⟩ 60° dislocation", "burgers_vector": "1/2⟨110⟩, 2.84 Å long", "line": "⟨110⟩", "glide_plane": "{111}", "defect": "Ni in place of Al", "series": ["Substitutes for Al, and its vacancy, at the 1/2⟨110⟩ 60° dislocation in Al, by defect", "Ni in place of Al at the dislocations of Al, by dislocation", "Substitutional Ni at the 1/2⟨110⟩ 60° dislocation in fcc elements, by host"], "definition": "The defect's energy in the perfect crystal less that at its best place found at the core, each over the same cell without it, so that a positive value means attraction. The defect is defined by the atoms added and removed, and may take any shape.", "cell": "A periodic cell of 630 atoms, 8.5 Å long along the line, has two straight dislocations of opposite sign. Each lies 24 Å from the nearest other, and the cell was strained to cancel its mean normal stresses across the line, which leaves shear stresses of up to 0.4 GPa. Like dislocations repeat every 43 Å on a glide plane, which makes a split or spread core narrower than a lone one. One dislocation takes the defect.", "method": "Plane-wave PAW DFT in our DFT code, at 0 K, with no vibrations or spin–orbit coupling. Every run has a cutoff of 330 eV (the middle of its fade, and below the program's default for many elements) and Gaussian smearing of 0.25 eV. PBEsol relaxed the structures, at its own lattice. The values in r²SCAN and RPBE are single points on those, scaled to each one's own volume. Each supercell's energy follows our DFT code's search for lower electronic states, magnetic ones included. The reference is a perfect supercell of 243 atoms with the same length along the line. Forces are under 0.02 eV/Å, with the atoms over 11 Å across the line from the defect held, on a 1×1×2 k-mesh that is shifted by a quarter step. Half-shifted meshes of 2×2×7 and 3×3×7 in the two cells, run from the same moments with no new search, change PBEsol's binding by +0.08 eV, which is added to each method's value. They also decide between places within 0.08 eV.", "search": "At the core the learned potential PET-OMat made 39 relaxations, from unlike sites and from random leaps. DFT relaxed 5 structures: the lowest of those and some sites picked for their strain or bonding. The perfect crystal was searched likewise, with 2 in DFT.", "known_errors": "This kind of calculation narrowly missed its check against measurements. r²SCAN gave 9 of 13 bindings within a factor of 1.5 (median error 18%), while H in Al, N in Fe, O in Ta and Ag in Al were 36 to 70% too weak. Differences between like cases had 13 of 16 signs right, but a median error of 53%, where 50% was allowed. That covers only the hosts Al, Fe, Ni, Cu, Ag, Ta and W. In a test with embedded-atom potentials, this cell bound a vacancy 15% more strongly in Al and 26% more strongly in Cu than a cell over twice as wide. In 5 DFT repeats, a line at least half as long again changed the binding by 0.015 eV (3%) on average. In 11 random cases, a search twice as wide and from another seed changed none by over 0.03 eV (3%). On nine bindings in Al, Cu, Mo and W, eight of them in smaller cells, r²SCAN in VASP differed by 0.012 eV (2%) on average, and by at most 0.035 eV (9%). On 27 in Al, Nb and Ta it differed by 0.029 eV (4%) on average, and most for Fe, whose moments differed too: by 0.12 eV (14%) in Ta, and by 0.23 eV in Nb, where our DFT code found no binding. In 58 tests of r²SCAN, PBEsol and RPBE on small cells, these settings gave forces within 0.5% of those at 600 eV with the default cores.", "binding_energy_eV": {"PBEsol": 0.35, "r²SCAN": 0.34, "RPBE": 0.3}, "agreement": "All find attraction. They span 0.05 eV, or 15% of their mean size.", "by_place": {"about": "PBEsol's binding at each unlike place that it relaxed, on the relaxations' mesh, plus the finer meshes' change of the best place's binding. So the other rows can be 0.1 eV off.", "columns": ["x from the core's middle (Å)", "y", "the clean site's volume (% over the crystal's)", "nearest atoms", "binding (eV)"], "rows": [[-2.6, -1.2, -2.3, "11 Al at 2.56–2.93 Å", 0.35], [-1.9, -3.5, -2.6, "12 Al at 2.64–2.97 Å", 0.12], [6.2, -12.6, -0.1, "12 Al at 2.70–2.80 Å", 0.02, "between the dislocations"], [-3.2, 1.4, 8.2, "10 Al at 2.51–2.85 Å", -0.15]]}, "structures_in_PBEsol": {"about": "Of the main states. Atoms are given in Å from the guest, with z along the line, and at the core y normal to {111}. The crystal's nearest neighbours are 2.84 Å apart. A Löwdin charge depends on its basis, and suits only a comparison of the two places.", "clean_core": {"atoms_unlike_the_crystal's_by_common_neighbour_analysis_in_2.84_ang_of_line": {"hcp": 4, "other": 4}}, "at_the_core": {"ang_from_the_core's_middle": 2.9, "side": "the extra half-plane's (compressed)", "clean_site's_Voronoi_volume_percent_over_the_crystal's": -2.3, "nearest_atoms": "11 Al at 2.56–2.93 Å", "ang_off_its_site": 0.21, "host_atoms_that_moved_over_0.3_bonds": 0, "Lowdin_charge_e": 0.6, "moment_added_to_the_cell_muB": 0.0, "atoms": ["Ni 0.00 0.00 0.00", "Al -2.21 0.34 -1.25", "Al 2.21 0.22 -1.29", "Al -1.60 -2.04 0.03", "Al 2.18 0.24 1.41", "Al 0.73 -2.11 1.38", "Al 0.05 2.38 -1.16", "Al -2.18 0.32 1.47", "Al 0.74 -2.15 -1.39", "Al -0.01 0.11 -2.72", "Al 0.06 2.42 1.56", "Al 0.00 0.11 2.93", "Al -2.67 2.70 0.21", "Al 3.13 -2.18 -0.06", "Al 2.88 2.60 0.23", "Al -1.64 -2.13 -2.82", "Al -1.64 -2.12 2.88"]}, "in_the_perfect_crystal": {"nearest_atoms": "12 Al at 2.75–2.77 Å", "ang_off_its_site": 0.0, "host_atoms_that_moved_over_0.3_bonds": 0, "Lowdin_charge_e": 0.62, "moment_added_to_the_cell_muB": 0.0, "atoms": ["Ni 0.00 0.00 0.00", "Al 0.79 -2.24 1.38", "Al -1.59 -2.24 0.00", "Al 0.79 -2.24 -1.38", "Al -0.79 2.25 -1.38", "Al -2.38 0.00 1.38", "Al 2.38 0.01 -1.38", "Al -2.38 0.00 -1.38", "Al 1.59 2.25 0.00", "Al -0.79 2.25 1.39", "Al 2.39 0.01 1.38", "Al 0.00 0.00 -2.77", "Al 0.00 0.00 2.77", "Al -1.64 -2.32 -2.85", "Al -1.64 -2.32 2.85", "Al 3.29 -2.32 0.00", "Al -3.29 2.32 0.00", "Al 1.64 2.32 -2.84", "Al 1.64 2.32 2.85"]}}, "run_times": ["PBEsol relaxation of the host alone in the dipole's cell, with a search for lower electronic states, in our DFT code (630 atoms): 513 s on 32 vCPUs (AMD EPYC).", "a search of a defect's sites and shapes, with the learned potential PET-OMat, 2 runs (243 to 630 atoms): 61 to 79 s each on 16 vCPUs (Intel Xeon).", "PBEsol relaxation of the defect in the dipole's cell, with a search for lower electronic states, in our DFT code, 5 runs (630 atoms): 38 to 40 s each on one H100.", "PBEsol single point of the host alone in the dipole's cell, on a finer mesh, in our DFT code (630 atoms): 22 s on one H100.", "PBEsol single point of the defect in the dipole's cell, on a finer mesh, in our DFT code (630 atoms): 27 s on one H100.", "r²SCAN single point of the defect in the dipole's cell, with a search for lower electronic states, in our DFT code (630 atoms): 48 s on one H100.", "r²SCAN single point of the host alone in the dipole's cell, with a search for lower electronic states, in our DFT code (630 atoms): 591 s on 32 vCPUs (AMD EPYC).", "RPBE single point of the defect in the dipole's cell, with a search for lower electronic states, in our DFT code (630 atoms): 33 s on one H100.", "RPBE single point of the host alone in the dipole's cell, with a search for lower electronic states, in our DFT code (630 atoms): 409 s on 32 vCPUs (AMD EPYC).", "PBEsol relaxation of the host alone in the perfect supercell, with a search for lower electronic states, in our DFT code (243 atoms): 136 s on 8 vCPUs (AMD EPYC).", "PBEsol relaxation of the defect in the perfect supercell, with a search for lower electronic states, in our DFT code, 2 runs (243 atoms): 13 s each on one H100.", "PBEsol single point of the host alone in the perfect supercell, on a finer mesh, in our DFT code (243 atoms): 67 s on 32 vCPUs (AMD EPYC).", "PBEsol single point of the defect in the perfect supercell, on a finer mesh, in our DFT code (243 atoms): 13 s on one H100.", "r²SCAN single point of the defect in the perfect supercell, with a search for lower electronic states, in our DFT code (243 atoms): 13 s on one H100.", "r²SCAN single point of the host alone in the perfect supercell, with a search for lower electronic states, in our DFT code (243 atoms): 176 s on 8 vCPUs (AMD EPYC).", "RPBE single point of the defect in the perfect supercell, with a search for lower electronic states, in our DFT code (243 atoms): 10 s on one H100.", "RPBE single point of the host alone in the perfect supercell, with a search for lower electronic states, in our DFT code (243 atoms): 156 s on 8 vCPUs (AMD EPYC)."]}